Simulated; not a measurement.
{"property": "how strain changes a point defect's energies", "host": "polar Hf0.5Zr0.5O2 with its cations ordered", "formula": "HfZrO4", "defect": "Al on a site of Hf paired with an interstitial H", "symbol": "Al_Hf–H_i", "method": "Plane-wave PAW DFT, in a supercell of 144 sites with one k-point away from Γ, Gaussian smearing of 0.01 eV and no symmetry, at 0 K and without vibrations, dispersion or spin–orbit coupling. Each charge starts from its own lowest site, structure and spin, which a search of many sites, rebonded shapes and random moves had found in r²SCAN and HSE06, without strain and with an older build. HSE06 relaxed the atoms to 0.005 eV/Å without strain, and to 0.01 at each strain of the series. DD-r²SCAN and r²SCAN each moved the atoms again, without strain. Each method has its own lattice and elastic constants, and its cutoff's middle is 510 eV in HSE06, 570 eV in DD-r²SCAN and 570 eV in r²SCAN. DD-r²SCAN is a dielectric-dependent global hybrid on r²SCAN, whose 20.5% of exact exchange is the inverse of r²SCAN's optical permittivity. Each relaxed cell was searched for lower electronic states. A strained one starts from the unstrained structure and magnetic order, so another form may come lower under strain. Dipoles come from the stress less the perfect supercell's, averaged over the defect's own symmetry. Charged formation energies have Kumagai and Oba's correction, with r²SCAN's static permittivity and its slope in the strain. Their dipoles take the band edge's own slope, in place of the program's estimated offset.", "known_error": "Against measurements, and as a share of their mean size, HSE06 missed the volumes of 12 dopants in Si, Ge, GaAs and diamond by 20% on average, the pressure shifts of 16 levels in Si, Ge, GaAs and InP by 19%, and the traceless dipoles of 6 defects in Si and diamond by 26%, with every clear sign right. Most of those levels' shifts are largely the band's own. No other host was checked, and so no oxide or nitride.", "definitions": "Strain and stress are positive in tension. The conventional cell's a lies along x and its b in the plane of x and y, and tensors are listed as xx, yy, zz, yz, xz and xy. The elastic dipole is minus the formation energy's slope in the strain, with the atoms' chemical potentials fixed. The relaxation volume is that energy's slope in the pressure, where 1 Å³ is 6.24 meV/GPa. It's the crystal's change of volume at a fixed number of sites. An atom's listed neighbours are only its nearest, and may leave out bonds that are over about a tenth longer. A charged defect's values depend on where its electrons go, and have the Fermi level tied to the valence band's top unless they name the conduction band. Where a strain splits either edge, dipoles and slopes take its mean, while the series takes the highest valence state and the lowest conduction one. Under biaxial strain the crystal is a film on the named plane with a free face, and under uniaxial stress a bar along the named direction with free sides, both by linear elasticity. The values hold only for the printed form and its copies under the host's symmetry. Any form on an unlike site or along an unlike bond wasn't strained, though it can lie close in energy and have slopes of the other sign.", "notes": ["By the search it can also take the charge +1, at which it wasn't strained."], "host_crystal": {"space_group": "Pc", "a_b_c_Å": {"HSE06": [5.256, 5.046, 5.072], "DD-r²SCAN": [5.242, 5.034, 5.059], "r²SCAN": [5.265, 5.051, 5.078]}, "β_in_HSE06_degrees": 90.2, "volume_per_atom_Å3": {"HSE06": 11.21, "DD-r²SCAN": 11.13, "r²SCAN": 11.25}, "bulk_modulus_GPa": {"HSE06": 215, "DD-r²SCAN": 227, "r²SCAN": 214}, "elastic_constants_in_HSE06_GPa": {"C11": 370, "C12": 141, "C13": 105, "C22": 415, "C23": 132, "C25": 3, "C33": 406, "C35": 3, "C44": 95, "C46": -2, "C55": 88, "C66": 130}, "band_gap_eV": {"HSE06": 5.63, "DD-r²SCAN": 6.36, "r²SCAN": 4.47}, "gap_under_pressure_meV_per_GPa": {"HSE06": 10.9, "DD-r²SCAN": 13.5, "r²SCAN": 13.0}, "dipole_to_add_per_unit_charge_for_the_conduction_band_in_HSE06_eV": [-0.3, 3.6, 4.3, 0.0, 0.6, 0.0]}, "states": [{"charge": 0, "net_spin_μB": 0, "structure_in_HSE06": {"point_group_within_0.1_Å": "1", "in_words": "One Al has 6 O at 1.88 to 2.03 Å and 1 H at 2.19 Å, and lies 0.42 Å from a site of Hf, which in the perfect crystal has 7 neighbours at a mean 2.15 Å. One H lies between the sites, with 1 O at 0.97 Å. The host's other largest moves are O by 0.37 Å.", "nearest_atoms_Å": ["H -0.90 -0.31 -0.54", "Al 0.90 0.30 0.56", "O -0.26 -1.01 -0.33", "O 1.12 -0.70 2.13", "O 2.32 -0.67 -0.31", "O 1.88 1.60 1.59", "O 1.51 1.59 -0.87", "O -0.67 1.26 1.43"]}, "Bader_charges_and_volumes_in_HSE06": "Al +2.59 e and 3.4 Å³; H +0.60 e and 1.3 Å³; the perfect host's Hf +2.78 e and 9.7 Å³; the perfect host's O -1.38 e and 11.9 Å³; the perfect host's Zr +2.74 e and 9.8 Å³", "elastic_dipole_eV": {"HSE06": [3.4, -7.2, -0.7, -3.1, 5.3, -0.6], "DD-r²SCAN": [3.0, -7.4, -0.8, -3.2, 5.5, -0.6], "r²SCAN": [3.3, -6.6, -0.5, -3.0, 5.3, -0.7]}, "relaxation_volume_Å3": {"HSE06": -0.8, "DD-r²SCAN": -1.0, "r²SCAN": -0.7}, "slopes_of_the_formation_energy": {"meV_per_%_of_biaxial_strain": {"(0 0 1)": {"HSE06": 34, "DD-r²SCAN": 39, "r²SCAN": 30}}, "meV_per_%_of_strain_under_uniaxial_stress": {"[1 0 0]": {"HSE06": -57, "DD-r²SCAN": -54, "r²SCAN": -55}}}}, {"charge": -2, "net_spin_μB": 0, "structure_in_HSE06": {"point_group_within_0.1_Å": "1", "in_words": "One Al has 6 O at 1.90 to 2.10 Å, and lies 0.27 Å from a site of Hf, which in the perfect crystal has 7 neighbours at a mean 2.15 Å. One H lies between the sites, with 1 Zr at 1.97 Å, 4 O at 2.12 to 2.27 Å and 2 Hf at 2.14 to 2.19 Å. One O has 1 Hf at 2.08 Å, 1 H at 2.12 Å, 1 Zr at 2.13 Å, 1 Hf at 2.29 Å and 1 Zr at 2.39 Å, and lies 0.67 Å from a site of O, which in the perfect crystal has 3 neighbours at a mean 2.11 Å. The host's other largest moves are O by 0.32 Å.", "nearest_atoms_Å": ["O -1.57 -0.78 -1.02", "H -0.86 0.25 0.70", "Al 2.43 0.53 0.34", "O 2.77 -0.39 1.97", "O 1.32 -0.82 -0.47", "Zr -0.73 0.63 2.62", "O 3.93 -0.41 -0.49", "O 3.13 1.85 -1.00", "O 1.00 1.59 1.29", "Hf -0.33 -1.84 0.27", "O 3.54 1.92 1.46", "Hf -2.93 0.57 0.24", "Zr -0.75 0.60 -2.43", "O -1.83 2.11 1.48", "O 0.14 -1.16 2.18", "O -2.56 -0.36 2.08", "Zr -3.24 -1.97 -2.24", "O 0.45 1.76 -1.27"]}, "Bader_charges_and_volumes_in_HSE06": "Al +2.59 e and 3.5 Å³; H -0.54 e and 5.6 Å³; O -1.39 e and 11.3 Å³", "elastic_dipole_eV": {"HSE06": [0.4, 0.0, 5.8, -5.6, 3.5, -1.3], "DD-r²SCAN": [-0.4, 0.2, 6.3, -6.0, 3.1, -1.4], "r²SCAN": [0.3, 0.5, 6.4, -5.5, 3.2, -1.3]}, "relaxation_volume_Å3": {"HSE06": 1.5, "DD-r²SCAN": 1.5, "r²SCAN": 1.8}, "relaxation_volume_with_the_Fermi_level_at_the_conduction_band_Å3": {"HSE06": -2.0, "DD-r²SCAN": -2.9, "r²SCAN": -2.3}, "slopes_of_the_formation_energy": {"meV_per_%_of_biaxial_strain": {"(0 0 1)": {"HSE06": 31, "DD-r²SCAN": 40, "r²SCAN": 31}}, "meV_per_%_of_strain_under_uniaxial_stress": {"[1 0 0]": {"HSE06": 6, "DD-r²SCAN": 15, "r²SCAN": 9}}}}], "levels": [{"transition": "(0/-2)", "above_the_valence_band_eV": {"HSE06": 4.41, "DD-r²SCAN": 4.79, "r²SCAN": 3.57}, "growth_of_its_distance_from_the_valence_band_meV_per_GPa": {"HSE06": 7, "DD-r²SCAN": 8, "r²SCAN": 8}, "growth_of_its_distance_from_the_conduction_band_meV_per_GPa": {"HSE06": 4, "DD-r²SCAN": 6, "r²SCAN": 5}}], "agreement_of_the_methods": "Each of the defect's volumes and slopes has 3 methods. Of the 9 that aren't close to zero, they agree on every sign, and their range is a median 24% of the largest size. They agree on the order of the charges' volumes.", "series_in_HSE06": {"hydrostatic_pressure": {"volume_change_%": [-1.5, 0.0, 1.5], "pressure_GPa": [3.38, 0.0, -3.06], "band_gap_eV": [5.668, 5.627, 5.598], "charge_0": {"change_in_formation_energy_meV": [-24, 0, 8], "mean_distance_from_Al_to_its_6_nearest_O_Å": [1.951, 1.957, 1.962], "mean_distance_from_H_to_its_1_nearest_O_Å": [0.974, 0.972, 0.971]}, "charge_-2": {"change_in_formation_energy_meV": [18, 0, -35], "mean_distance_from_Al_to_its_6_nearest_O_Å": [1.979, 1.983, 1.988], "mean_distance_from_H_to_its_1_nearest_Zr_Å": [1.959, 1.97, 1.984]}, "(0/-2)_above_the_valence_band_eV": [4.432, 4.39]}, "biaxial_strain_on_(0 0 1)": {"strain_%": [-2.0, -1.0, 0.0, 1.0, 2.0], "stress_GPa": [-10.21, -4.89, 0.0, 4.36, 8.01], "volume_change_per_unit_strain": 1.42, "band_gap_eV": [5.648, 5.638, 5.627, 5.625, 5.643], "rise_of_the_valence_top_beyond_its_mean_slope_meV": [0, -1, 0, -4, -19], "charge_0": {"change_in_formation_energy_meV": [-127, -50, 0, 18, -1], "mean_distance_from_Al_to_its_6_nearest_O_Å": [1.948, 1.953, 1.957, 1.96, 1.96], "mean_distance_from_H_to_its_1_nearest_O_Å": [0.979, 0.975, 0.972, 0.969, 0.967]}, "charge_-2": {"change_in_formation_energy_meV": [-199, -65, 0, 5, -58], "mean_distance_from_Al_to_its_6_nearest_O_Å": [1.977, 1.98, 1.983, 1.987, 1.992], "mean_distance_from_H_to_its_1_nearest_Zr_Å": [1.995, 1.979, 1.97, 1.964, 1.961]}}, "uniaxial_stress_along_[1 0 0]": {"strain_%": [-1.0, 0.0, 1.0], "stress_GPa": [-3.24, 0.0, 2.98], "volume_change_per_unit_strain": 0.55, "band_gap_eV": [5.607, 5.627, 5.648], "charge_0": {"change_in_formation_energy_meV": [50, 0, -64], "mean_distance_from_Al_to_its_6_nearest_O_Å": [1.957, 1.957, 1.956], "mean_distance_from_H_to_its_1_nearest_O_Å": [0.971, 0.972, 0.974]}, "charge_-2": {"change_in_formation_energy_meV": [-26, 0, -9], "mean_distance_from_Al_to_its_6_nearest_O_Å": [1.987, 1.983, 1.979], "mean_distance_from_H_to_its_1_nearest_Zr_Å": [1.969, 1.97, 1.969]}}}, "run_times": ["HSE06 relaxation and search for lower states of the perfect supercell, in the DFT code (144 atoms): 38 s on one H100.", "HSE06 relaxation and search for lower states, in the DFT code, 2 runs (145 atoms): 37 s each on one H200.", "HSE06 relaxations and searches for lower states under strain of the perfect supercell, in the DFT code, 2 runs (144 atoms): 71 to 140 s each on one H200.", "HSE06 relaxations and searches for lower states under strain of the perfect supercell, in the DFT code (144 atoms): 72 s on one H100.", "HSE06 relaxations and searches for lower states under strain, in the DFT code, 2 runs (145 atoms): 239 to 241 s each on one H200.", "DD-r²SCAN relaxation and search for lower states of the perfect supercell, in the DFT code (144 atoms): 51 s on one H100.", "DD-r²SCAN relaxation and search for lower states, in the DFT code, 2 runs (145 atoms): 47 to 48 s each on one H200.", "r²SCAN relaxation and search for lower states of the perfect supercell, in the DFT code (144 atoms): 185 s on 8 vCPUs (AMD EPYC).", "r²SCAN relaxation and search for lower states, in the DFT code, 2 runs (145 atoms): 223 to 279 s each on 8 vCPUs (AMD EPYC)."]}